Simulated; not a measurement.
{"material": "I4/mcm TiSb₂(110) on Pmc2₁ AlGaN₂(100) [wurtzite (11-20)]", "family": "metals on semiconductors and insulators", "design": {"substrate": "AlGaN2", "film": "TiSb2", "fit": 1}, "method": "One abrupt interface between two stoichiometric slabs in vacuum, at 0 K, with the film strained to the substrate. Indices are on the axes of each space group's standard setting. Each crystal was relaxed beforehand in r²SCAN+rVV10 in VASP. The learned potential PET-MAD ranked its faces and endings, and with D3 chose the arrangement, and but for magnetic metals and some other magnets set the film's thinning and inner displacements and each slab's far face, which DFT holds as they are. r²SCAN+rVV10 in our DFT code (PAW, 480 eV, dipole correction) relaxed up to 6 Å on each side of the interface, and the same atoms of each slab alone, for up to three pairs of endings. The values are those of the pair with the highest work of separation less the cost of its two cuts, which is the potential's less what the bare slabs gain in DFT. Band edges are those of the unstrained bulk crystals in HSE06, plus any spin–orbit shift from r²SCAN in VASP, lined up by the atoms' potentials in each slab's middle, and followed to the interface along any field there.", "check_against_measurements": {"summary": "The barriers were compared with published measurements on 249 pairs, whatever face was measured and with a pair's two barriers related by its measured gap, and were 0.45 eV off for electrons and 0.53 for holes (root mean square), with the largest misses on wide gaps. Their differences between two substrates under one metal beat predicting none, though for electrons only narrowly without the gaps of over 5 eV, but those between two metals on one substrate didn't: they were 0.44 eV off against 0.38, though 70% of those measured at 0.2 eV or more had the right sign. The works were compared with those of 62 pairs, mostly from liquid drops on ceramics or glass and then raised by 28% (the median by which the solid metals' calculated surface energies exceed their liquids' measured surface tensions), and were 0.76 J/m² too high on average, most of all on nitrides, SiC and diamond, and their differences were worse than predicting none (1.04 against 0.54 J/m²). The dipole is unchecked. Where two metals' barriers were calculated to differ by 0.65 eV or more, the measured difference was typically a third of that, so a ranking of metals is the calculation's, and may not hold in real contacts. The 25 electron barriers that were calculated at 0.6 eV or less, with 1.5 eV or more for holes, were 0.5 eV too low on average. About a fifth of the library was added after this comparison: most of its magnets, ordered alloys and semimetals, every crystal of over 24 atoms, and those with Pr, Nd or a noble gas. Eleven electron barriers with those metals, seven of them Cr's, were then 0.77 eV off, or 0.43 without Cr on BN, which was 2.2 eV too low. Three more were stopped unfinished.", "properties": {"electron barrier": {"bar": "missed, with an error in a change of substrate of 0.63 eV, against a bar of 0.40 and 1.31 for predicting no change", "least_change_taken_as_resolved": "0.65 eV"}, "hole barrier": {"bar": "missed, with an error in a change of substrate of 0.80 eV, against a bar of 0.40 and 1.71 for predicting no change", "least_change_taken_as_resolved": "0.8 eV"}}, "failed": {"a barrier's change between two metals on one substrate": "an error of 0.44 eV, against a bar of 0.40 and 0.38 for predicting no change", "work of separation": "an error in a change of 1.04 J/m², against a bar of 0.45 and 0.54 for predicting no change"}}, "known_limit": "Against measurements of liquid metals on crystals with a gap, this method's works of separation did worse than predicting no change. They are those of ideal, clean faces, and can be many times the measured ones, above all on diamond, SiC and nitrides.", "warnings": ["Under this face, AlGaN₂'s ordered cell has planes with unlike shares of Ga and Al, where a random alloy's are alike. So its bare levels and the values belong to this ordering and ending, and needn't be the alloy's.", "AlGaN₂ is a small ordered cell, which stands for a crystal whose mixed atoms are usually disordered. Its gap and band edges may differ from a random one's by a few tenths of an eV.", "Nothing tests how far the two crystals would react in time, or whether this interface could be grown. Other faces, endings or oxygen contents can give very different values."], "caution": "Some of these results are doubtful; see the notes after them.", "substrate": {"formula": "AlGaN2", "space_group": "Pmc2_1", "lattice_lengths_A": [3.141, 5.435, 5.088], "face": "(100)", "cells_in_the_ending": 1, "outer_planes_before_relaxing": "Ga₂N₂, Al₂N₂ at 1.6 Å", "on_the_relaxed_bare_face": "each element's outermost atom lies at a depth of 0.0 Å for N, 0.2 Å for Ga and 1.5 Å for Al", "hse06_gap_eV": 4.39, "r2scan_rvv10_gap_without_spin_orbit_coupling_eV": 3.55, "spin_orbit_coupling_included": true, "bare_ionisation_energy_eV": 6.97, "bare_electron_affinity_eV": 2.58}, "film": {"formula": "TiSb2", "space_group": "I4/mcm", "lattice_lengths_A": [6.677, 6.677, 5.785], "face": "(110)", "cells_in_the_ending": 1, "outer_planes_before_relaxing": "Sb, Ti₂ at 0.9 Å, Sb at 1.9 Å", "on_the_relaxed_bare_face": "each element's outermost atom lies at a depth of 0.0 Å for Sb and 1.1 Å for Ti", "note": "The lattice lengths are the unstrained crystal's, and the bare levels the strained film's.", "bare_work_function_eV": 4.83}, "fit": "2 cells of TiSb₂(110) on 2 of AlGaN₂(100), with [1-1-1] along [010], in 55.3 Å² and 132 atoms; the film is strained by +4.2% and −2.9% in the plane and +0.0% along its normal", "values": {"electron_barrier_eV": 1.41, "hole_barrier_eV": 2.98, "work_of_separation_J_per_m2": 1.68, "shortest_distance_across_A": 2.0, "interface_dipole_eV": 0.83}, "standard_errors": {}, "definitions": {"electron_barrier_eV": "The substrate's conduction edge less the Fermi level.", "hole_barrier_eV": "The Fermi level less the substrate's valence edge.", "work_of_separation_J_per_m2": "The energy to part the interface into two relaxed slabs, with the film still strained.", "shortest_distance_across_A": "The shortest distance between an atom of the substrate and one of the film.", "interface_dipole_eV": "How far joining raises the film's levels against the substrate's, from where a common vacuum level puts them."}, "search": ["the learned potential PET-MAD, with D3's dispersion, relaxed 32 placings of 4 pairs of endings, and has a work of separation of 1.86 J/m² for this one", "AlGaN₂ ends, before relaxing and in one cell of its face, in Ga₂N₂, Al₂N₂ at 1.6 Å", "TiSb₂ ends, before relaxing and in one cell of its face, in Sb, Ti₂ at 0.9 Å, Sb at 1.9 Å", "AlGaN₂'s indices are on its ordered cell's axes, and its (100) is the (11-20) face of its parent wurtzite"], "other_endings": ["in the same DFT with AlGaN₂ ending in Al₂N₂, Ga₂N₂ at 1.6 Å, which ranks 0.46 J/m² behind: electron barrier 1.40 eV, hole barrier 2.99 eV, dipole +1.13 eV and work of separation 1.22 J/m², with a bare ionisation energy of 6.69 eV for AlGaN₂ and Sb–N nearest across (its joined cell's furthest atom, of Sb, moved 0.80 Å; less sure, for a rearranged bare slab)", "in the same DFT with TiSb₂ ending in Sb₂, Sb at 1.4 Å, Ti₂ at 2.4 Å, which ranks 0.97 J/m² behind: electron barrier 2.17 eV, hole barrier 2.22 eV, dipole +0.24 eV and work of separation 0.74 J/m², with a bare work function of 5.00 eV for TiSb₂ and Sb–N nearest across (its joined cell's furthest atom, of Sb, moved 1.09 Å)"], "bonding": "shortest distance across 2.00 Å (Ti–N, the film's atom first); contacts within 1.17 times their covalent radii and 0.7 Å of both atoms' shortest: Ti–N 5.4 per nm² at 2.00–2.07 Å, Sb–N 1.8 per nm² at 2.18 Å, Sb–Ga 5.4 per nm² at 2.51–2.77 Å, Ti–Ga 3.6 per nm² at 2.69–2.91 Å", "structure": {"cell_A": [[0.0, 5.435, 0.0], [-10.175, 0.0, 0.0], [0.0, 0.0, 44.8]], "symbols": "Al Al N N Ga Ga N N Al Al N N Ga Ga N N Al Al N N Ga Ga N N Al Al N N Ga Ga N N Al Al N N Ga Ga N N Al Al N N Ga Ga N N Al Al N N Ga Ga N N Al Al N N Ga Ga N N Al Al N N Ga Ga N N Al Al N N Ga Ga N N Al Al N N Ga Ga N N Al Al N N Ga Ga N N Sb Sb Sb Ti Ti Sb Sb Sb Sb Ti Ti Sb Sb Sb Sb Ti Ti Sb Sb Sb Sb Ti Ti Sb Sb Sb Sb Ti Ti Sb Sb Sb Sb Ti Ti Sb", "substrate_atoms": 96, "positions_from_the_learned_potential_A": [[-2.64, 3.44, 6.9], [-0.09, 1.99, 6.9], [-4.4, 3.59, 6.69], [-1.85, 1.84, 6.69], [-10.17, 4.53, 8.2], [-2.53, 0.9, 8.2], [-1.95, 4.5, 8.26], [-4.49, 0.94, 8.25], [-2.54, 3.61, 9.85], [-10.17, 1.82, 9.84], [-4.44, 3.59, 9.82], [-1.89, 1.84, 9.82], [-10.17, 4.52, 11.39], [-2.54, 0.91, 11.39], [-1.96, 4.49, 11.4], [-4.5, 0.94, 11.4], [-2.54, 3.62, 12.96], [-0.0, 1.82, 12.96], [-4.43, 3.58, 12.96], [-1.89, 1.85, 12.96], [-0.0, 4.52, 14.53], [-2.55, 0.92, 14.53], [-1.96, 4.49, 14.53], [-4.51, 0.94, 14.53], [-2.54, 3.62, 16.1], [-0.0, 1.82, 16.1], [-4.43, 3.58, 16.1], [-1.89, 1.85, 16.1], [-0.0, 4.52, 17.67], [-2.55, 0.92, 17.67], [-1.96, 4.49, 17.67], [-4.51, 0.94, 17.67], [-2.54, 3.62, 19.25], [-0.01, 1.82, 19.21], [-4.44, 3.59, 19.27], [-1.9, 1.86, 19.25], [-0.01, 4.53, 20.82], [-2.57, 0.9, 20.77], [-1.97, 4.49, 20.85], [-4.52, 0.95, 20.84], [-2.54, 3.62, 22.42], [-0.04, 1.82, 22.27], [-4.43, 3.59, 22.45], [-1.93, 1.86, 22.35], [-10.05, 4.41, 24.05], [-2.57, 0.86, 23.84], [-1.93, 4.47, 24.01], [-4.48, 0.95, 24.01], [-7.73, 3.44, 6.9], [-5.18, 1.99, 6.9], [-9.49, 3.59, 6.69], [-6.94, 1.84, 6.69], [-5.08, 4.53, 8.2], [-7.62, 0.9, 8.2], [-7.04, 4.5, 8.26], [-9.58, 0.94, 8.25], [-7.63, 3.61, 9.85], [-5.09, 1.82, 9.84], [-9.53, 3.59, 9.82], [-6.98, 1.84, 9.82], [-5.08, 4.52, 11.39], [-7.63, 0.91, 11.39], [-7.04, 4.49, 11.4], [-9.59, 0.94, 11.4], [-7.63, 3.62, 12.96], [-5.09, 1.82, 12.96], [-9.52, 3.58, 12.96], [-6.98, 1.85, 12.96], [-5.09, 4.52, 14.53], [-7.63, 0.92, 14.53], [-7.05, 4.49, 14.53], [-9.6, 0.94, 14.53], [-7.63, 3.62, 16.1], [-5.09, 1.82, 16.1], [-9.52, 3.58, 16.1], [-6.98, 1.85, 16.1], [-5.09, 4.52, 17.67], [-7.63, 0.92, 17.67], [-7.05, 4.49, 17.67], [-9.6, 0.94, 17.67], [-7.64, 3.62, 19.23], [-5.09, 1.82, 19.24], [-9.53, 3.59, 19.26], [-6.97, 1.86, 19.23], [-5.1, 4.53, 20.82], [-7.63, 0.91, 20.75], [-7.05, 4.5, 20.82], [-9.59, 0.94, 20.76], [-7.63, 3.62, 22.39], [-5.09, 1.82, 22.42], [-9.52, 3.56, 22.4], [-6.97, 1.87, 22.32], [-5.1, 4.51, 23.98], [-7.77, 0.9, 23.73], [-7.04, 4.55, 23.92], [-9.68, 0.87, 23.75], [-0.95, 3.48, 38.11], [-2.49, 0.67, 38.11], [-9.32, 0.72, 36.82], [-9.35, 3.44, 35.8], [-1.71, 2.07, 35.72], [-1.71, 4.79, 34.92], [-8.6, 4.88, 33.43], [-10.09, 1.97, 33.43], [-1.71, 4.79, 32.0], [-1.72, 2.07, 31.1], [-9.35, 3.43, 31.04], [-9.37, 0.7, 30.33], [-1.18, 3.38, 28.69], [-2.6, 0.65, 28.58], [-9.27, 0.53, 27.47], [-9.35, 3.36, 26.85], [-1.73, 4.62, 25.99], [-0.66, 1.74, 25.4], [-6.04, 0.77, 38.11], [-7.58, 3.39, 38.11], [-4.23, 3.44, 36.82], [-4.26, 0.72, 35.8], [-6.8, 4.78, 35.72], [-6.8, 2.07, 34.92], [-3.51, 2.17, 33.43], [-5.01, 4.69, 33.43], [-6.8, 2.07, 32.0], [-6.8, 4.79, 31.1], [-4.26, 0.71, 31.04], [-4.26, 3.44, 30.16], [-5.97, 0.88, 28.74], [-7.4, 3.39, 28.83], [-4.34, 3.64, 26.59], [-4.54, 0.92, 26.04], [-6.99, 4.74, 26.02], [-7.12, 2.05, 25.86]], "relaxed_positions_A": [[-2.64, 3.44, 6.9], [-0.09, 1.99, 6.9], [-4.4, 3.59, 6.69], [-1.85, 1.84, 6.69], [-10.17, 4.53, 8.2], [-2.53, 0.9, 8.2], [-1.95, 4.5, 8.26], [-4.49, 0.94, 8.25], [-2.54, 3.61, 9.85], [-10.17, 1.82, 9.84], [-4.44, 3.59, 9.82], [-1.89, 1.84, 9.82], [-10.17, 4.52, 11.39], [-2.54, 0.91, 11.39], [-1.96, 4.49, 11.4], [-4.5, 0.94, 11.4], [-2.54, 3.62, 12.96], [-0.0, 1.82, 12.96], [-4.43, 3.58, 12.96], [-1.89, 1.85, 12.96], [-0.0, 4.52, 14.53], [-2.55, 0.92, 14.53], [-1.96, 4.49, 14.53], [-4.51, 0.94, 14.53], [-2.54, 3.62, 16.1], [-0.0, 1.82, 16.1], [-4.43, 3.58, 16.1], [-1.89, 1.85, 16.1], [-0.0, 4.52, 17.67], [-2.55, 0.92, 17.67], [-1.96, 4.49, 17.67], [-4.51, 0.94, 17.67], [-2.54, 3.62, 19.26], [-0.01, 1.82, 19.22], [-4.44, 3.59, 19.26], [-1.9, 1.85, 19.24], [-0.01, 4.52, 20.85], [-2.57, 0.9, 20.79], [-1.97, 4.49, 20.84], [-4.52, 0.95, 20.84], [-2.53, 3.62, 22.45], [-0.04, 1.81, 22.29], [-4.43, 3.59, 22.44], [-1.92, 1.85, 22.35], [-9.99, 4.38, 24.14], [-2.57, 0.85, 23.87], [-1.91, 4.46, 24.01], [-4.48, 0.95, 24.01], [-7.73, 3.44, 6.9], [-5.18, 1.99, 6.9], [-9.49, 3.59, 6.69], [-6.94, 1.84, 6.69], [-5.08, 4.53, 8.2], [-7.62, 0.9, 8.2], [-7.04, 4.5, 8.26], [-9.58, 0.94, 8.25], [-7.63, 3.61, 9.85], [-5.09, 1.82, 9.84], [-9.53, 3.59, 9.82], [-6.98, 1.84, 9.82], [-5.08, 4.52, 11.39], [-7.63, 0.91, 11.39], [-7.04, 4.49, 11.4], [-9.59, 0.94, 11.4], [-7.63, 3.62, 12.96], [-5.09, 1.82, 12.96], [-9.52, 3.58, 12.96], [-6.98, 1.85, 12.96], [-5.09, 4.52, 14.53], [-7.63, 0.92, 14.53], [-7.05, 4.49, 14.53], [-9.6, 0.94, 14.53], [-7.63, 3.62, 16.1], [-5.09, 1.82, 16.1], [-9.52, 3.58, 16.1], [-6.98, 1.85, 16.1], [-5.09, 4.52, 17.67], [-7.63, 0.92, 17.67], [-7.05, 4.49, 17.67], [-9.6, 0.94, 17.67], [-7.64, 3.62, 19.24], [-5.09, 1.82, 19.25], [-9.53, 3.59, 19.25], [-6.97, 1.86, 19.23], [-5.1, 4.52, 20.84], [-7.63, 0.91, 20.77], [-7.05, 4.49, 20.81], [-9.59, 0.93, 20.76], [-7.64, 3.61, 22.37], [-5.08, 1.82, 22.44], [-9.52, 3.55, 22.39], [-6.96, 1.86, 22.32], [-5.07, 4.51, 24.0], [-7.76, 0.92, 23.78], [-7.04, 4.54, 23.88], [-9.67, 0.86, 23.75], [-0.83, 3.56, 38.25], [-2.37, 0.75, 38.26], [-9.2, 0.8, 36.97], [-9.23, 3.51, 35.94], [-1.59, 2.14, 35.86], [-1.6, 4.86, 35.06], [-8.48, 4.96, 33.57], [-9.98, 2.04, 33.57], [-1.6, 4.86, 32.14], [-1.6, 2.15, 31.24], [-9.23, 3.5, 31.18], [-9.21, 0.78, 30.44], [-1.12, 3.45, 28.77], [-2.53, 0.69, 28.71], [-9.29, 0.59, 27.56], [-9.36, 3.43, 26.81], [-1.75, 4.64, 26.0], [-0.63, 1.7, 25.42], [-5.92, 0.84, 38.25], [-7.46, 3.46, 38.26], [-4.11, 3.51, 36.97], [-4.14, 0.79, 35.94], [-6.68, 4.86, 35.86], [-6.68, 2.15, 35.06], [-3.39, 2.24, 33.57], [-4.89, 4.76, 33.57], [-6.68, 2.14, 32.14], [-6.69, 4.86, 31.24], [-4.14, 0.79, 31.18], [-4.19, 3.46, 30.38], [-5.82, 0.99, 28.9], [-7.41, 3.49, 28.95], [-4.35, 3.65, 26.54], [-4.48, 0.91, 26.08], [-7.04, 4.66, 25.87], [-7.11, 1.95, 25.98]], "largest_force_eV_per_A": 0.07}, "notes_on_the_results": {"warnings": ["The joined cell has rearranged, moving an atom of Ti in TiSb₂ by 2.5 Å, and another search could end elsewhere.", "Alone, the slab of TiSb₂ has rearranged, moving an atom of Sb by 2.6 Å. Its bare levels are that slab's, and the work is measured against it."]}, "run_times": ["structure search with the learned potential PET-MAD and D3 (132 atoms): 550 s on 16 vCPUs (AMD EPYC).", "r²SCAN+rVV10 potentials and edges of a bulk crystal in our DFT code (8 atoms): 5 s on 16 vCPUs (AMD EPYC).", "HSE06 band edges of a bulk crystal in our DFT code (8 atoms): 7 s on 16 vCPUs (AMD EPYC).", "r²SCAN+rVV10 relaxation of a slab in our DFT code, 7 runs (36 to 132 atoms): 63 to 516 s each on 16 vCPUs (AMD EPYC).", "r²SCAN+rVV10 single point of a slab in our DFT code, 7 runs (36 to 132 atoms): 35 to 353 s each on 16 vCPUs (AMD EPYC, Intel Xeon)."]}